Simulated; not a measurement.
{"property": "cleavage", "host": "KTaO3", "host_structure": "cubic perovskite", "plane": "(1 1 0)", "series": ["The cleavage of cubic perovskite KTaO3", "The cleavage of cubic perovskite crystals on (1 1 0)"], "definition": "The work of separation is the energy to part the crystal at a cut, per unit area, and so is the sum of the two new faces' energies. The rigid one moves the two sides apart with no atom relaxed, and the traction is its slope with the opening. The cut is the one with the lowest relaxed work that was found in the plane's own cell, and the lowest work also counts any wider cell that was searched. Griffith's toughness is the stress intensity at which a sharp mode-I crack on this plane releases the lowest work, by anisotropic elasticity in plane strain. It is given as a range over the directions of the crack's front. It leaves out lattice trapping and plastic flow, so a ductile metal's real toughness is far higher. The z axis is the plane's normal, so a slab's upper face is (1 1 0).", "method": "r²SCAN in VASP 6.6.1 (a patched build), on 30 atoms that are 16.9 Å thick, in a cell of 3.99 × 5.64 Å, with about 12.5 Å of vacuum once they're apart. The learned potential PET-MAD ranked 13 cuts of the plane's own cell, and searched the lowest for other forms, in 112 relaxations from shakes and bursts of heat. It searched 3 doubled cells likewise, for reconstructions and stepped cuts, in 3434 more. r²SCAN then relaxed the starts that are listed, and every value and structure here is DFT's. No atom was added or removed, and a reconstruction of a longer period would be missed. Forms in which N or O pairs as in a molecule were left out, where there was any other. Proposed forms in which a layer peels off were left out, since in a metastable crystal they begin another phase. So were clean faces on which the search's heat or hard shakes had put an atom on another element's site, or sunk one metal below another, which takes diffusion. The slab's middle, with 8 of its atoms, was held as in the crystal. The rest was relaxed on 12 k-points, and the energy is on 20 k-points, with Gaussian smearing of 0.07 eV and, where its faces differ, a dipole correction. A relaxation had that only if the slab has a gap and its two vacuum levels differ by over 1 eV. The closed cell has the same points in the plane, and its cut was opened by lengthening its third vector. All values are from plane waves to 600 eV and the PAW datasets K_sv_GW, Ta_sv_GW and O_GW_new. Stresses were corrected for the basis's Pulay stress. Moments, parallel on each face, were tried on the atoms that lose bonds, in the rigid cut and in any low slab with a gap under 0.6 eV. A magnetic state is given if it's over 4 meV lower, so where moments are just setting in, a traction can be too high by a few per cent of the peak. PBEsol and r²SCAN+rVV10 repeated the key energies, and the traction at r²SCAN's peak, as single points on its structures, strained to their own lattices, but for r²SCAN+rVV10, which is on r²SCAN's. HSE06 repeated the relaxed work on the unstrained structures and 12 k-points, with r²SCAN's change to the finer mesh added. The other functionals had the starting moments of r²SCAN's magnetic states, and tried no others. Bader's charges are from critic2. Neighbours are listed out to 2.43 Å, or to 1.22 times the nearest one's distance if that is more, and gaps are those on the k-mesh. There is no spin–orbit coupling, zero-point motion or temperature.", "known_errors": "On the cases calculated so far, the main method missed its check against published measurements, most of them taken from abstracts or at second hand: Griffith's toughness was off by 31% (0.18 MPa√m) at the median of 37 measured planes of brittle crystals, and too low in 25, and the order was right in 92% of the pairs whose measurements differ by over 30%. The plane of lowest toughness was one that is seen to cleave most readily in 36 of 47 crystals. In a sample of planes, a finer k-mesh or a thicker slab moved the work by under 1%, but by 3% where a face reconstructs deeply. Single points in a second code, our DFT code, on the same structures gave most works within 2%, and all within about 4%. With dispersion a slab still attracts its images: twice the vacuum raised such functionals' works by up to 0.013 J/m², which is 3% of a layered crystal's. A harder search of the wider cells was then added wherever a wider form competes, except in metallic elements, but such a plane may have a still lower one. The traction is that of the cut of the lowest rigid work, and on the learned potential another cut's peak is over 10% lower in 4% of planes.", "doubts": ["Some of these results are doubtful; see the notes after them."], "rigid_work_of_separation_J_per_m2": {"r2SCAN": 4.93, "PBEsol": 4.6, "r2SCAN+rVV10": 5.33}, "relaxed_work_of_separation_J_per_m2": {"r2SCAN": 2.65, "PBEsol": 2.48, "r2SCAN+rVV10": 3.09, "HSE06": 2.26}, "relaxed_work_of_separation_in_a_wider_cell_J_per_m2": {"r2SCAN": 2.3, "PBEsol": 2.08, "r2SCAN+rVV10": 2.76, "HSE06": 1.848}, "agreement_on_the_lowest_work": "The methods span 0.912 J/m², or 41% of their mean size.", "peak_traction_GPa": {"r2SCAN": 34.5, "PBEsol": 32.7, "r2SCAN+rVV10": 35.8}, "agreement_on_the_traction": "The methods span 3.1 GPa, or 9% of their mean size.", "opening_at_the_peak_r2SCAN_ang": 0.54, "Griffith_toughness_r2SCAN_MPa_sqrt_m": [0.88, 0.93], "stiffness_along_the_normal_r2SCAN_GPa": 383, "cut": {"bonds_broken_in_the_cell": "2 Ta–O of 2.00 Å, 6 K–O of 2.82 Å", "outermost_atoms": "1 O on both faces", "shape": "it shares one atomic plane's atoms between the sides", "bonds_broken_per_nm2": 35.5, "rigid_work_per_broken_bond_r2SCAN_eV": 0.87}, "perfect_crystal_r2SCAN": {"space_group": "Pm-3m (221)", "conventional_cell_to_which_the_indices_refer": {"a_ang": 3.99}, "gap_eV": 2.62, "atoms": [{"element": "O", "neighbours_ang": "2 Ta at 1.995", "bader_charge_e": -1.27}, {"element": "K", "neighbours_ang": "12 O at 2.822", "bader_charge_e": 0.83}, {"element": "Ta", "neighbours_ang": "6 O at 1.995", "bader_charge_e": 2.98}]}, "rigid_opening_r2SCAN": {"columns": ["opening_ang", "energy_J_per_m2", "traction_GPa", "gap_eV"], "rows": ["0 | 0.0 | -0.02 | 2.62", "0.15 | 0.156 | 19.2 | 2.49", "0.3 | 0.531 | 29.6 | 2.21", "0.45 | 1.012 | 33.9 | 1.98", "0.54 | 1.32 | 34.5 | 1.89", "0.6 | 1.527 | 34.3 | 1.85", "0.8 | 2.189 | 31.6 | 1.77", "1.05 | 2.908 | 25.8 | 1.7", "1.4 | 3.663 | 17.5 | 1.51", "1.9 | 4.302 | 8.87 | 1.36", "2.6 | 4.69 | 3.24 | 1.28", "3.6 | 4.865 | 0.85 | 1.26", "apart | 4.929 | – | 1.26"]}, "starts_on_the_coarser_mesh_r2SCAN": [{"start": "the rigid cut", "work_J_per_m2": 2.65, "ended": "as the one given"}, {"start": "the rigid cut", "cut": {"bonds_broken_in_the_cell": "4 Ta–O of 2.00 Å, 8 K–O of 2.82 Å", "outermost_atoms": "1 O on the upper face and 2 O on the lower", "shape": "the sides interlock by 1.41 Å"}, "work_J_per_m2": 10.83}, {"start": "the potential's lowest", "work_J_per_m2": 2.65}, {"start": "a shake of the best", "work_J_per_m2": 2.65}, {"start": "the potential's lowest", "cells": 2, "work_J_per_m2": 2.52}, {"start": "the potential's lowest", "cells": 2, "cut": "another, which is stepped", "work_J_per_m2": 2.52}, {"start": "a shake of the best", "cells": 2, "work_J_per_m2": 2.52}, {"start": "the potential's lowest", "cells": 2, "work_J_per_m2": 2.3}, {"start": "a shake of the best", "cells": 2, "work_J_per_m2": 2.3, "ended": "as the one given"}], "relaxed_slab_r2SCAN": {"slab_gap_eV": 2.36, "ionisation_energy_of_the_highest_filled_level_which_may_be_a_surface_state_eV": 6.3, "outermost_atoms_of_either_face": [{"element": "O", "depth_ang": 0.0, "moved_outwards_ang": -0.1, "moved_sideways_ang": 0.32, "neighbours_ang": "1 Ta at 1.795", "bader_charge_e": -1.14}, {"element": "K", "depth_ang": 0.7, "moved_outwards_ang": 0.62, "moved_sideways_ang": 0.14, "neighbours_ang": "2 O at 2.647, 1 O at 2.756, 2 O at 2.965, 1 O at 3.045", "bader_charge_e": 0.87}, {"element": "O", "depth_ang": 1.37, "moved_outwards_ang": -0.06, "moved_sideways_ang": 0.29, "neighbours_ang": "2 Ta at 2.023", "bader_charge_e": -1.3}, {"element": "Ta", "depth_ang": 1.45, "moved_outwards_ang": -0.14, "moved_sideways_ang": 0.04, "neighbours_ang": "1 O at 1.795, 1 O at 1.841, 2 O at 2.023, 1 O at 2.085", "bader_charge_e": 2.8}], "structure": {"cell_ang": [[3.99, 0.0, 0.0], [0.0, 5.643, 0.0], [0.0, 0.0, 29.4]], "atoms_ang": ["O -1.995 1.087 6.348", "O -1.995 1.222 9.211", "K 0.000 2.680 7.045", "Ta -1.995 0.035 7.803", "O 0.000 -0.289 7.716", "O -1.995 3.890 8.875", "O -1.995 4.231 11.838", "K 0.000 5.616 10.537", "Ta -1.995 2.835 10.471", "O 0.000 2.767 10.515", "O -1.995 7.023 11.917", "O -1.995 7.054 14.715", "K 0.000 8.465 13.304", "Ta -1.995 5.643 13.304", "O 0.000 5.643 13.304", "O -1.995 9.876 14.715", "O -1.995 9.845 17.513", "K 0.000 11.287 16.126", "Ta -1.995 8.465 16.126", "O 0.000 8.465 16.126", "O -1.995 12.696 17.592", "O -1.995 12.355 20.555", "K 0.000 14.081 18.893", "Ta -1.995 11.300 18.959", "O 0.000 11.232 18.915", "O -1.995 15.331 20.219", "O -1.995 15.195 23.082", "K 0.000 16.789 22.385", "Ta -1.995 14.144 21.627", "O 0.000 13.819 21.714"]}}, "slab_in_the_wider_cell_r2SCAN": {"cell": "6.91 × 6.91 Å at 109°", "sort": "a reconstruction of the same cut", "slab_gap_eV": 2.93, "ionisation_energy_of_the_highest_filled_level_which_may_be_a_surface_state_eV": 5.54, "outermost_atoms_of_the_upper_face": [{"element": "O", "depth_ang": 0.0, "neighbours_ang": "1 Ta at 1.783", "bader_charge_e": -1.14}, {"element": "O", "depth_ang": 0.01, "neighbours_ang": "1 Ta at 1.782", "bader_charge_e": -1.14}, {"element": "K", "depth_ang": 0.3, "neighbours_ang": "1 O at 2.488, 2 O at 2.598", "bader_charge_e": 0.88}, {"element": "O", "depth_ang": 1.2, "neighbours_ang": "2 Ta at 1.966", "bader_charge_e": -1.25}, {"element": "Ta", "depth_ang": 1.49, "neighbours_ang": "1 O at 1.782, 4 O at 1.963", "bader_charge_e": 2.77}], "outermost_atoms_of_the_lower_face": [{"element": "O", "depth_ang": 0.0, "neighbours_ang": "1 Ta at 1.783", "bader_charge_e": -1.14}, {"element": "K", "depth_ang": 0.29, "neighbours_ang": "1 O at 2.489, 2 O at 2.598", "bader_charge_e": 0.88}, {"element": "K", "depth_ang": 0.3, "neighbours_ang": "1 O at 2.486, 2 O at 2.598", "bader_charge_e": 0.88}, {"element": "O", "depth_ang": 1.2, "neighbours_ang": "2 Ta at 1.966", "bader_charge_e": -1.25}, {"element": "Ta", "depth_ang": 1.49, "neighbours_ang": "1 O at 1.783, 4 O at 1.963", "bader_charge_e": 2.77}], "structure": {"cell_ang": [[3.99, -5.643, 0.0], [3.99, 5.643, 0.0], [0.0, 0.0, 29.4]], "atoms_ang": ["O -3.993 1.227 7.591", "O -1.805 1.400 9.070", "K -0.002 2.099 6.693", "Ta -2.484 0.000 7.878", "O -1.504 0.000 6.389", "O -2.187 4.244 9.072", "O -2.007 4.236 11.886", "K 0.000 5.643 10.685", "Ta -1.993 2.821 10.449", "O -0.002 2.928 10.499", "O -2.006 7.051 11.886", "O -1.995 7.054 14.715", "K 0.000 8.465 13.304", "Ta -1.995 5.643 13.304", "O 0.000 5.643 13.304", "O -1.995 9.876 14.715", "O -2.003 9.873 17.545", "K 0.000 11.286 16.126", "Ta -1.995 8.465 16.126", "O 0.000 8.465 16.126", "O -1.982 12.701 17.543", "O -1.798 12.707 20.357", "K -0.003 14.108 18.922", "Ta -2.029 11.288 18.981", "O 0.008 11.179 18.932", "O -1.798 15.509 20.358", "O -1.493 14.108 23.039", "K 0.007 16.208 22.745", "Ta -2.472 14.108 21.550", "O 1.510 14.108 23.044", "O 1.499 0.000 6.390", "O 1.801 1.400 9.071", "K 3.988 3.543 6.678", "Ta 2.479 0.000 7.879", "O 3.988 -1.225 7.587", "O 2.183 4.244 9.071", "O 2.005 4.236 11.886", "K 3.990 5.643 10.509", "Ta 1.998 2.821 10.449", "O 3.989 2.715 10.498", "O 2.005 7.051 11.886", "O 1.995 7.054 14.715", "K 3.990 8.465 13.304", "Ta 1.995 5.643 13.304", "O 3.990 5.643 13.304", "O 1.995 9.876 14.715", "O 2.009 9.871 17.544", "K 3.990 11.286 16.126", "Ta 1.995 8.465 16.126", "O 3.990 8.465 16.126", "O 1.987 12.700 17.545", "O 1.811 12.710 20.361", "K 3.983 14.108 18.744", "Ta 1.962 11.286 18.981", "O 3.998 11.393 18.931", "O 1.811 15.506 20.361", "O 3.999 15.334 21.841", "K 3.998 17.652 22.749", "Ta 2.489 14.108 21.554", "O 3.999 12.882 21.841"]}}, "notes_on_the_results": {"doubts": ["The narrow slab's relaxation reaches its held middle, whose bonds changed by up to 2.0% and whose forces reach 0.6 eV/Å. So a thicker slab may give a lower work."]}, "run_times": ["r²SCAN relaxation of the crystal, in VASP (5 atoms): 130 s on 16 vCPUs (Intel Xeon).", "a search of cuts and their faces on the learned potential PET-MAD (30 atoms): 387 s on 16 vCPUs (AMD EPYC).", "r²SCAN relaxation of a slab, in VASP, 4 runs (30 atoms): 2,775 to 6,067 s each on 16 vCPUs (AMD EPYC, Intel Xeon).", "r²SCAN relaxation of a slab, from a shake, in VASP (30 atoms): 3,350 s on 16 vCPUs (Intel Xeon).", "r²SCAN single point of a slab, in VASP, 5 runs (30 atoms): 299 to 2,382 s each on 16 vCPUs (AMD EPYC).", "r²SCAN single point of the closed cell, in VASP, 2 runs (30 atoms): 120 to 283 s each on 16 vCPUs (AMD EPYC).", "r²SCAN single point of a partly opened cut, in VASP, 11 runs (30 atoms): 169 to 461 s each on 16 vCPUs (AMD EPYC, Intel Xeon).", "PBEsol relaxation of the crystal, in VASP (5 atoms): 24 s on 16 vCPUs (AMD EPYC).", "PBEsol single point of the closed cell, in VASP (30 atoms): 142 s on 16 vCPUs (AMD EPYC).", "PBEsol single point of a slab, in VASP, 2 runs (30 atoms): 530 to 631 s each on 16 vCPUs (AMD EPYC).", "PBEsol single point of a partly opened cut, in VASP (30 atoms): 107 s on 16 vCPUs (Intel Xeon).", "r²SCAN+rVV10 single point of the closed cell, in VASP (30 atoms): 171 s on 16 vCPUs (AMD EPYC).", "r²SCAN+rVV10 single point of a slab, in VASP, 2 runs (30 atoms): 371 to 755 s each on 16 vCPUs (AMD EPYC, Intel Xeon).", "r²SCAN+rVV10 single point of a partly opened cut, in VASP (30 atoms): 241 s on 16 vCPUs (Intel Xeon).", "HSE06 single point of the closed cell, in VASP (30 atoms): 4,696 s on 32 vCPUs (AMD EPYC).", "HSE06 single point of a slab, in VASP, 3 runs (30 to 60 atoms): 6,993 to 28,735 s each on 32 vCPUs (AMD EPYC).", "a search of faces in a wider cell on the learned potential PET-MAD, 7 runs (60 atoms): 1,564 to 7,730 s each on 16 vCPUs (AMD EPYC, Intel Xeon).", "r²SCAN relaxation of a slab, in VASP, 8 runs (60 atoms): 1,361 to 6,931 s each on 32 vCPUs (AMD EPYC, Intel Xeon).", "r²SCAN relaxation of a slab, from a shake, in VASP, 2 runs (60 atoms): 6,091 to 6,244 s each on 32 vCPUs (AMD EPYC, Intel Xeon).", "r²SCAN single point of a slab, in VASP, 4 runs (60 atoms): 704 to 1,728 s each on 32 vCPUs (AMD EPYC, Intel Xeon).", "PBEsol single point of a slab, in VASP, 2 runs (60 atoms): 1,329 to 1,368 s each on 32 vCPUs (AMD EPYC).", "r²SCAN+rVV10 single point of a slab, in VASP, 2 runs (60 atoms): 1,666 to 2,236 s each on 32 vCPUs (AMD EPYC, Intel Xeon).", "r²SCAN phonons and stiffness of the unstrained crystal, in VASP (20 atoms): 231 s on 32 vCPUs (AMD EPYC)."]}